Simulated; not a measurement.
{"series": "Wet etching by H₂O₂ with HF, as an oxidant, with 3 further water molecules: Si–SiH₃, with H or F on the centre", "what_changes": "the number of F groups on the centre", "about": "These values are gathered from the members' own records, and the series may have further members that aren't given here. A pair of members is compared in the methods that have both. The methods disagree on it if two put it in opposite orders, each by more than any stated margin, and it's otherwise too close to tell if one is within that margin. Signs are counted likewise. A percentage is null where the mean size is within the margin. Agreement between methods doesn't show that they're right.", "quantities": [{"quantity": "the free-energy barrier at 25 °C, in kJ/mol, as the largest rise from the separate reactants, their complex or an intermediate", "methods_and_checks": ["Each cluster is a free molecule, whose name gives the bond that breaks after a dash, or as atoms 1 and 2 of its SMILES, and one step's rate isn't a film's etch rate. The functionals' values are def2-TZVPD single points by PySCF 2.15.1, in SMD water unless another continuum is named, on B3LYP-D4's structures, which a learned potential proposed, and with B3LYP-D4's vibrations. Any CCSD(T) is Psi4 1.11's DLPNO, with MP2's correction to the basis limit and ωB97M-V's solvation. The separate reactants are the cluster alone, and the etchant with its waters, each at 1 mol/L but for water, which is pure. Every method's barrier is along the path whose top is the lowest found by ωB97M-V, though it may start from a minimum beside that path, and every method's highest free energy is on that same path, which needn't be the lowest by the other methods. These calculations missed their check against measurements. ωB97M-V's barriers are 13 kJ/mol (17%) off on average for molecules in water, and order 49 of 53 clearly different pairs rightly, but its differences are about as far off as the measured ones are large. Against films' etch rates it's 27 kJ/mol (30%) off for Si, Ge and their compounds, and 44 (54%) too low for metals' oxides. It orders only 24 of 35 clear pairs of films rightly, and wrongly makes nitride faster than silica in dilute HF, and Ge slower than Si in H₂O₂.", "In our oxidations by peroxides, ωB97M-V is on average 14 kJ/mol (about 12% of the barrier) above CCSD(T) at 100 highest saddles whose O–O is over 1.7 Å, by up to 49, but on average level with it at 292 shorter ones. So a barrier with a long O–O is probably too high, and its choice between two mechanisms with unlike O–O lengths is unreliable.", "The products' complex is the lowest oxidised form that was found, which may lie further steps beyond the last saddle.", "The etchant's parts start together, and the cost of bringing them together from a dilute bath is left out."], "members": [{"member": "SiH₃–SiH₃", "note": "Oxidation in one step. Its zero leaves out the coming together of HF and H₂O₂ from a dilute bath, whose free energy is +10 kJ/mol by ωB97M-V at 1 mol/L, from three waters round each.", "ωB97M-V": 133.3, "PBE0-D3(BJ)": 117.1, "r²SCAN-D4": 85.9, "LC-ωPBE-D3(BJ)": 151.6, "CCSD(T)": 133.7, "ωB97M-V in C-PCM": 142.8}, {"member": "SiH₂F–SiH₃", "note": "Oxidation in one step. Its zero leaves out the coming together of HF and H₂O₂ from a dilute bath, whose free energy is +10 kJ/mol by ωB97M-V at 1 mol/L, from three waters round each.", "ωB97M-V": 76.5, "PBE0-D3(BJ)": 67.4, "r²SCAN-D4": 39.4, "LC-ωPBE-D3(BJ)": 92.4, "CCSD(T)": 82.1, "ωB97M-V in C-PCM": 84.6}, {"member": "SiHF₂–SiH₃", "note": "Oxidation in several steps. Its zero leaves out the coming together of HF and H₂O₂ from a dilute bath, whose free energy is +10 kJ/mol by ωB97M-V at 1 mol/L, from three waters round each.", "ωB97M-V": 58.2, "PBE0-D3(BJ)": 48.3, "r²SCAN-D4": 25.2, "LC-ωPBE-D3(BJ)": 74.9, "CCSD(T)": 62.7, "ωB97M-V in C-PCM": 68.9}, {"member": "SiF₃–SiH₃", "note": "Oxidation in several steps. Its zero leaves out the coming together of HF and H₂O₂ from a dilute bath, whose free energy is +10 kJ/mol by ωB97M-V at 1 mol/L, from three waters round each.", "ωB97M-V": 65.3, "PBE0-D3(BJ)": 50.1, "r²SCAN-D4": 28.1, "LC-ωPBE-D3(BJ)": 81.7, "CCSD(T)": 65.3, "ωB97M-V in C-PCM": 76.3}], "agreement": {"margin": 4.0, "all methods": {"on_each_member's_sign": {"agree": 4, "disagree": 0}, "on_each_pair's_order": {"agree": 5, "disagree": 0, "too_close_to_tell": 1}}, "PBE0-D3(BJ) against ωB97M-V": {"on_each_member's_sign": {"agree": 4, "disagree": 0}, "on_each_pair's_order": {"agree": 5, "disagree": 0, "too_close_to_tell": 1}, "mean_difference": -12.6, "mean_absolute_difference_as_percent_of_the_mean_size": 15.1, "mean_absolute_difference_in_changes_between_members_as_percent_of_their_mean_size": 11.2}, "r²SCAN-D4 against ωB97M-V": {"on_each_member's_sign": {"agree": 4, "disagree": 0}, "on_each_pair's_order": {"agree": 5, "disagree": 0, "too_close_to_tell": 1}, "mean_difference": -38.7, "mean_absolute_difference_as_percent_of_the_mean_size": 46.4, "mean_absolute_difference_in_changes_between_members_as_percent_of_their_mean_size": 18.3}, "LC-ωPBE-D3(BJ) against ωB97M-V": {"on_each_member's_sign": {"agree": 4, "disagree": 0}, "on_each_pair's_order": {"agree": 6, "disagree": 0}, "mean_difference": 16.8, "mean_absolute_difference_as_percent_of_the_mean_size": 20.2, "mean_absolute_difference_in_changes_between_members_as_percent_of_their_mean_size": 3.2}, "CCSD(T) against ωB97M-V": {"on_each_member's_sign": {"agree": 4, "disagree": 0}, "on_each_pair's_order": {"agree": 5, "disagree": 0, "too_close_to_tell": 1}, "mean_difference": 2.62, "mean_absolute_difference_as_percent_of_the_mean_size": 3.2, "mean_absolute_difference_in_changes_between_members_as_percent_of_their_mean_size": 8.8}, "ωB97M-V in C-PCM against ωB97M-V": {"on_each_member's_sign": {"agree": 4, "disagree": 0}, "on_each_pair's_order": {"agree": 6, "disagree": 0}, "mean_difference": 9.82, "mean_absolute_difference_as_percent_of_the_mean_size": 11.8, "mean_absolute_difference_in_changes_between_members_as_percent_of_their_mean_size": 4.2}}}, {"quantity": "the path's highest free energy above the separate reactants at 25 °C, in kJ/mol", "methods_and_checks": ["Each cluster is a free molecule, whose name gives the bond that breaks after a dash, or as atoms 1 and 2 of its SMILES, and one step's rate isn't a film's etch rate. The functionals' values are def2-TZVPD single points by PySCF 2.15.1, in SMD water unless another continuum is named, on B3LYP-D4's structures, which a learned potential proposed, and with B3LYP-D4's vibrations. Any CCSD(T) is Psi4 1.11's DLPNO, with MP2's correction to the basis limit and ωB97M-V's solvation. The separate reactants are the cluster alone, and the etchant with its waters, each at 1 mol/L but for water, which is pure. Every method's barrier is along the path whose top is the lowest found by ωB97M-V, though it may start from a minimum beside that path, and every method's highest free energy is on that same path, which needn't be the lowest by the other methods. These calculations missed their check against measurements. ωB97M-V's barriers are 13 kJ/mol (17%) off on average for molecules in water, and order 49 of 53 clearly different pairs rightly, but its differences are about as far off as the measured ones are large. Against films' etch rates it's 27 kJ/mol (30%) off for Si, Ge and their compounds, and 44 (54%) too low for metals' oxides. It orders only 24 of 35 clear pairs of films rightly, and wrongly makes nitride faster than silica in dilute HF, and Ge slower than Si in H₂O₂.", "In our oxidations by peroxides, ωB97M-V is on average 14 kJ/mol (about 12% of the barrier) above CCSD(T) at 100 highest saddles whose O–O is over 1.7 Å, by up to 49, but on average level with it at 292 shorter ones. So a barrier with a long O–O is probably too high, and its choice between two mechanisms with unlike O–O lengths is unreliable.", "The products' complex is the lowest oxidised form that was found, which may lie further steps beyond the last saddle.", "The etchant's parts start together, and the cost of bringing them together from a dilute bath is left out."], "members": [{"member": "SiH₃–SiH₃", "ωB97M-V": 133.3, "PBE0-D3(BJ)": 117.1, "r²SCAN-D4": 85.9, "LC-ωPBE-D3(BJ)": 151.6, "CCSD(T)": 133.7, "ωB97M-V in C-PCM": 142.8}, {"member": "SiH₂F–SiH₃", "ωB97M-V": 76.5, "PBE0-D3(BJ)": 67.4, "r²SCAN-D4": 39.4, "LC-ωPBE-D3(BJ)": 92.4, "CCSD(T)": 82.1, "ωB97M-V in C-PCM": 84.6}, {"member": "SiHF₂–SiH₃", "ωB97M-V": 58.2, "PBE0-D3(BJ)": 48.3, "r²SCAN-D4": 25.2, "LC-ωPBE-D3(BJ)": 74.9, "CCSD(T)": 62.7, "ωB97M-V in C-PCM": 68.9}, {"member": "SiF₃–SiH₃", "ωB97M-V": 65.3, "PBE0-D3(BJ)": 50.1, "r²SCAN-D4": 28.1, "LC-ωPBE-D3(BJ)": 81.7, "CCSD(T)": 65.3, "ωB97M-V in C-PCM": 76.3}], "agreement": {"margin": 4.0, "all methods": {"on_each_member's_sign": {"agree": 4, "disagree": 0}, "on_each_pair's_order": {"agree": 5, "disagree": 0, "too_close_to_tell": 1}}, "PBE0-D3(BJ) against ωB97M-V": {"on_each_member's_sign": {"agree": 4, "disagree": 0}, "on_each_pair's_order": {"agree": 5, "disagree": 0, "too_close_to_tell": 1}, "mean_difference": -12.6, "mean_absolute_difference_as_percent_of_the_mean_size": 15.1, "mean_absolute_difference_in_changes_between_members_as_percent_of_their_mean_size": 11.2}, "r²SCAN-D4 against ωB97M-V": {"on_each_member's_sign": {"agree": 4, "disagree": 0}, "on_each_pair's_order": {"agree": 5, "disagree": 0, "too_close_to_tell": 1}, "mean_difference": -38.7, "mean_absolute_difference_as_percent_of_the_mean_size": 46.4, "mean_absolute_difference_in_changes_between_members_as_percent_of_their_mean_size": 18.3}, "LC-ωPBE-D3(BJ) against ωB97M-V": {"on_each_member's_sign": {"agree": 4, "disagree": 0}, "on_each_pair's_order": {"agree": 6, "disagree": 0}, "mean_difference": 16.8, "mean_absolute_difference_as_percent_of_the_mean_size": 20.2, "mean_absolute_difference_in_changes_between_members_as_percent_of_their_mean_size": 3.2}, "CCSD(T) against ωB97M-V": {"on_each_member's_sign": {"agree": 4, "disagree": 0}, "on_each_pair's_order": {"agree": 5, "disagree": 0, "too_close_to_tell": 1}, "mean_difference": 2.62, "mean_absolute_difference_as_percent_of_the_mean_size": 3.2, "mean_absolute_difference_in_changes_between_members_as_percent_of_their_mean_size": 8.8}, "ωB97M-V in C-PCM against ωB97M-V": {"on_each_member's_sign": {"agree": 4, "disagree": 0}, "on_each_pair's_order": {"agree": 6, "disagree": 0}, "mean_difference": 9.82, "mean_absolute_difference_as_percent_of_the_mean_size": 11.8, "mean_absolute_difference_in_changes_between_members_as_percent_of_their_mean_size": 4.2}}}]}